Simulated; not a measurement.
{"formula": "FrNaTe", "space_group": "P4/nmm", "property": "effective masses", "method": {"name": "r²SCAN+rVV10 without spin–orbit coupling or phonons, as the bare bands' conductivity masses, averaged over each edge's carriers at 300 K", "program": "The DFT code and BoltzTraP2 26.3.1", "known_error": "In our tests against HSE06 with spin–orbit coupling, r²SCAN's mean masses were 8% off for the electrons of 12 semiconductors and 13% off for the holes of nine, which were mostly too light."}, "notes": ["A carrier's mass is the harmonic mean over directions.", "The distance to the next band is the least at one k-point, among the states within 0.1 eV of the edge.", "Spin–orbit coupling on its heavy atoms can change the masses markedly.", "Spin–orbit coupling splits a degenerate valence top, and can make the holes' density-of-states mass lighter.", "The remaining notes are on the crystal's structure and ground state.", "Nearly all the compounds of Fr from which the hull is built are copies of like elements' compounds, so a missing competing phase is likelier than usual.", "The gap in r²SCAN+rVV10 is typically 20 to 30% too narrow, by our tests.", "With spin–orbit coupling a gap in r²SCAN+rVV10 is usually too narrow, so it needn't be nearer the real one than the gap without."], "structure": {"origin_choice": 2, "cell": {"a": 5.313, "c": 8.64}, "sites": [["Fr", "2c", 0.25, 0.25, 0.3477], ["Na", "2a", 0.75, 0.25, 0], ["Te", "2c", 0.25, 0.25, 0.8049]], "relaxed_in": "r²SCAN+rVV10", "starting_structure": "a guess, made by putting other elements into another crystal's structure, with its cell estimated from like compounds, by learned potentials and a fit to DFT's volumes"}, "values": {"electron_mass_mₑ": 0.22, "electron_density_of_states_mass_mₑ": 0.21, "effective_density_of_conduction_states_at_300_K_per_cm3": 2.5e+18, "conduction_bottom_at": "Γ", "distance_to_the_next_conduction_band_eV": 0.49, "hole_mass_mₑ": 1.5, "hole_masses_by_direction_mₑ": {"in the ab plane": 1.1, "along c": 3.1}, "hole_density_of_states_mass_mₑ": 2.3, "effective_density_of_valence_states_at_300_K_per_cm3": 8.9e+19, "valence_top_at": "Z", "distance_to_the_next_valence_band_eV": 0.0}, "ground_state": {"method": "r²SCAN+rVV10", "program": "dft", "energy_above_hull_meV_per_atom": 0, "magnetic_order": "none"}, "notes_on_the_results": {"notes": ["Two bands meet at the valence top, to within 5 meV."]}, "run_times": {"this_property": ["r²SCAN+rVV10 single point with band energies (6 atoms, 36 k-points, bands at 32 k-points): 22 s on 4 vCPUs (Intel Xeon).", "r²SCAN+rVV10 single point with band energies, 5 runs (6 atoms, 36 k-points): from 13 s (bands at 127 k-points) to 28 s (bands at 320 k-points) on 16 vCPUs (Intel Xeon), summing to 99 s.", "BoltzTraP2, band interpolation and Boltzmann transport (6 atoms, 6 bands, 462 irreducible k-points): 8 s on 4 vCPUs (AMD EPYC).", "Together these used 28 vCPU-minutes."]}}